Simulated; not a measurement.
{"step": "COH* → OH* + C*", "face": "NiSi(111)", "method": "r²SCAN+rVV10 single points in two plane-wave PAW programs, our DFT code and VASP 6.6.1 (at 600 eV, mostly on its GW or hard potentials, with real-space projectors and from a rough start in RPBE), on a saddle and the minima on its two sides, as rev-vdW-DF2 made them from a learned potential's path. They share the slab of 90 atoms, the k-mesh and the smearing. Both values are without spin, so that they can be compared. rev-vdW-DF2 found no moment at the saddle, though r²SCAN may have a lower, magnetic state. The minima needn't be the lowest states of the reactants and products, and a star marks what is adsorbed. This tests the programs, and says nothing of the functional's own error.", "bonded": {"before": "C to 1 Ni and 2 Si; O to 1 Si", "top": "C to 1 Ni and 2 Si; O to 1 Si", "after": "C to 1 Ni and 3 Si; O to 1 Si"}, "top_above_the_minimum_before_it_eV": {"our DFT code": 0.169, "VASP": 0.168, "difference": "0.001 eV, 0.6% of their mean size"}, "top_above_the_minimum_after_it_eV": {"our DFT code": 1.319, "VASP": 1.315, "difference": "0.004 eV, 0.3% of their mean size"}, "run_times": ["r²SCAN+rVV10 single point on a slab in our DFT code, with a search for lower electronic states, 3 runs (93 atoms): 192 to 244 s each on 16 vCPUs (AMD EPYC)."]}